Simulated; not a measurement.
{"material": "Cmcm ScGe(010) on Pnma CaTiO₃(010)", "family": "metals on semiconductors and insulators", "design": {"substrate": "CaTiO3", "film": "ScGe", "fit": 1}, "method": "One abrupt interface between two stoichiometric slabs in vacuum, at 0 K, with the film strained to the substrate. Indices are on the axes of each space group's standard setting. Each crystal was relaxed beforehand in r²SCAN+rVV10 in VASP. The learned potential PET-MAD ranked its faces and endings, and with D3 chose the arrangement, and but for magnetic metals and some other magnets set the film's thinning and inner displacements and each slab's far face, which DFT holds as they are. r²SCAN+rVV10 in our DFT code (PAW, 480 eV, dipole correction) relaxed up to 6 Å on each side of the interface, and the same atoms of each slab alone, for up to three pairs of endings. The values are those of the pair with the highest work of separation less the cost of its two cuts, which is the potential's less what the bare slabs gain in DFT. Band edges are those of the unstrained bulk crystals in HSE06, plus any spin–orbit shift from r²SCAN in VASP, lined up by the atoms' potentials in each slab's middle, and followed to the interface along any field there.", "check_against_measurements": {"summary": "The barriers were compared with published measurements on 249 pairs, whatever face was measured and with a pair's two barriers related by its measured gap, and were 0.45 eV off for electrons and 0.53 for holes (root mean square), with the largest misses on wide gaps. Their differences between two substrates under one metal beat predicting none, though for electrons only narrowly without the gaps of over 5 eV, but those between two metals on one substrate didn't: they were 0.44 eV off against 0.38, though 70% of those measured at 0.2 eV or more had the right sign. The works were compared with those of 62 pairs, mostly from liquid drops on ceramics or glass and then raised by 28% (the median by which the solid metals' calculated surface energies exceed their liquids' measured surface tensions), and were 0.76 J/m² too high on average, most of all on nitrides, SiC and diamond, and their differences were worse than predicting none (1.04 against 0.54 J/m²). The dipole is unchecked. Where two metals' barriers were calculated to differ by 0.65 eV or more, the measured difference was typically a third of that, so a ranking of metals is the calculation's, and may not hold in real contacts. The 25 electron barriers that were calculated at 0.6 eV or less, with 1.5 eV or more for holes, were 0.5 eV too low on average. About a fifth of the library was added after this comparison: most of its magnets, ordered alloys and semimetals, every crystal of over 24 atoms, and those with Pr, Nd or a noble gas. Eleven electron barriers with those metals, seven of them Cr's, were then 0.77 eV off, or 0.43 without Cr on BN, which was 2.2 eV too low. Three more were stopped unfinished.", "properties": {"electron barrier": {"bar": "missed, with an error in a change of substrate of 0.63 eV, against a bar of 0.40 and 1.31 for predicting no change", "least_change_taken_as_resolved": "0.65 eV"}, "hole barrier": {"bar": "missed, with an error in a change of substrate of 0.80 eV, against a bar of 0.40 and 1.71 for predicting no change", "least_change_taken_as_resolved": "0.8 eV"}}, "failed": {"a barrier's change between two metals on one substrate": "an error of 0.44 eV, against a bar of 0.40 and 0.38 for predicting no change", "work of separation": "an error in a change of 1.04 J/m², against a bar of 0.45 and 0.54 for predicting no change"}}, "known_limit": "Against measurements of liquid metals on crystals with a gap, this method's works of separation did worse than predicting no change. They are those of ideal, clean faces, and can be many times the measured ones, above all on diamond, SiC and nitrides.", "warnings": ["Nothing tests how far the two crystals would react in time, or whether this interface could be grown. Other faces, endings or oxygen contents can give very different values."], "caution": "Some of these results are doubtful; see the notes after them.", "substrate": {"formula": "CaTiO3", "space_group": "Pnma", "lattice_lengths_A": [5.444, 7.62, 5.363], "face": "(010)", "cells_in_the_ending": 1, "outer_planes_before_relaxing": "O₂, Ti₂ at 0.3 Å, O₂ at 0.6 Å, Ca₂O₂ at 2.2 Å", "on_the_relaxed_bare_face": "each element's outermost atom lies at a depth of 0.0 Å for O, 0.4 Å for Ti and 2.0 Å for Ca", "hse06_gap_eV": 3.93, "r2scan_rvv10_gap_without_spin_orbit_coupling_eV": 2.82, "spin_orbit_coupling_included": false, "bare_ionisation_energy_eV": 7.66, "bare_electron_affinity_eV": 3.73}, "film": {"formula": "ScGe", "space_group": "Cmcm", "lattice_lengths_A": [4.009, 10.064, 3.758], "face": "(010)", "cells_in_the_ending": 1, "outer_planes_before_relaxing": "Sc, Ge at 0.5 Å, Ge at 2.3 Å, Sc at 2.7 Å", "on_the_relaxed_bare_face": "each element's outermost atom lies at a depth of 0.0 Å for Sc and 0.3 Å for Ge", "note": "The lattice lengths are the unstrained crystal's, and the bare levels the strained film's.", "bare_work_function_eV": 2.91}, "fit": "2 cells of ScGe(010) on 1 of CaTiO₃(010), with [10-1] along [001], in 29.2 Å² and 74 atoms; the film is strained by +1.8% and −4.8% in the plane and +1.0% along its normal", "values": {"electron_barrier_eV": 0.31, "hole_barrier_eV": 3.61, "work_of_separation_J_per_m2": 2.73, "shortest_distance_across_A": 2.11, "interface_dipole_eV": -1.13}, "standard_errors": {"electron_barrier_eV": 0.2, "hole_barrier_eV": 0.2, "interface_dipole_eV": 0.2}, "definitions": {"electron_barrier_eV": "The substrate's conduction edge less the Fermi level.", "hole_barrier_eV": "The Fermi level less the substrate's valence edge.", "work_of_separation_J_per_m2": "The energy to part the interface into two relaxed slabs, with the film still strained.", "shortest_distance_across_A": "The shortest distance between an atom of the substrate and one of the film.", "interface_dipole_eV": "How far joining raises the film's levels against the substrate's, from where a common vacuum level puts them.", "standard_errors": "Rough allowances for tied endings, a field in a slab, charge in r²SCAN's bands or a semimetal's gap on the k-mesh. They aren't statistical, and leave out the method's own error."}, "search": ["the learned potential PET-MAD, with D3's dispersion, relaxed 32 placings of 2 pairs of endings, and has a work of separation of 2.87 J/m² for this one", "CaTiO₃ ends, before relaxing and in one cell of its face, in O₂, Ti₂ at 0.3 Å, O₂ at 0.6 Å, Ca₂O₂ at 2.2 Å", "ScGe ends, before relaxing and in one cell of its face, in Sc, Ge at 0.5 Å, Ge at 2.3 Å, Sc at 2.7 Å"], "other_endings": ["in the same DFT with CaTiO₃ ending in Ca₂O₂, O₂ at 1.6 Å, Ti₂ at 1.9 Å, O₂ at 2.2 Å, which ranks 0.38 J/m² behind: electron barrier 0.24 eV, hole barrier 3.68 eV, dipole +1.33 eV and work of separation 2.35 J/m², with a bare ionisation energy of 5.27 eV for CaTiO₃ and Sc–O nearest across (its joined cell's furthest atom, of Ca, moved 0.29 Å; less sure, for charge in r²SCAN's own bands)"], "bonding": "shortest distance across 2.11 Å (Sc–O, the film's atom first); contacts within 1.17 times their covalent radii and 0.7 Å of both atoms' shortest: Sc–O 17.1 per nm² at 2.11–2.64 Å, Ge–Ti 6.9 per nm² at 2.67 Å", "structure": {"cell_A": [[5.363, 0.0, 0.0], [0.0, 5.444, 0.0], [0.0, 0.0, 46.08]], "symbols": "Ca Ca O O O O Ti Ti O O Ca Ca O O O O Ti Ti O O Ca Ca O O O O Ti Ti O O Ca Ca O O O O Ti Ti O O Ca Ca O O O O Ti Ti O O Sc Ge Ge Sc Sc Ge Ge Sc Sc Ge Ge Sc Sc Ge Ge Sc Sc Ge Ge Sc Sc Ge Ge Sc", "substrate_atoms": 50, "positions_from_the_learned_potential_A": [[2.77, 0.26, 7.29], [5.28, 2.98, 7.29], [3.03, 2.59, 7.08], [5.02, 5.31, 7.08], [1.1, 1.6, 8.7], [1.59, 4.32, 8.7], [0.0, 0.05, 8.93], [2.68, 2.78, 8.93], [4.27, 3.81, 9.24], [3.78, 1.09, 9.24], [2.71, 5.23, 10.92], [5.34, 2.51, 10.92], [2.29, 2.82, 10.89], [0.4, 0.1, 10.89], [3.8, 1.14, 12.47], [4.24, 3.86, 12.47], [2.68, 2.72, 12.78], [0.0, 0.0, 12.78], [1.56, 4.3, 13.08], [1.12, 1.58, 13.08], [2.64, 0.22, 14.68], [0.04, 2.95, 14.68], [3.09, 2.62, 14.68], [4.95, 5.34, 14.68], [1.12, 1.58, 16.28], [1.56, 4.3, 16.28], [0.0, 0.0, 16.59], [2.68, 2.72, 16.59], [4.24, 3.86, 16.89], [3.8, 1.14, 16.89], [2.73, 5.22, 18.49], [5.32, 2.5, 18.49], [2.27, 2.82, 18.49], [0.41, 0.1, 18.49], [3.8, 1.13, 20.15], [4.25, 3.85, 20.14], [2.66, 2.71, 20.36], [0.02, 5.43, 20.36], [1.57, 4.3, 20.68], [1.12, 1.58, 20.68], [2.71, 0.2, 22.21], [5.33, 2.92, 22.2], [3.0, 2.63, 22.32], [5.05, 5.33, 22.32], [0.93, 1.8, 24.07], [1.73, 4.51, 24.13], [0.02, 0.02, 24.22], [2.65, 2.73, 24.22], [4.3, 3.83, 24.49], [3.73, 1.09, 24.45], [3.98, 1.23, 39.0], [1.29, 1.22, 38.72], [5.32, 5.31, 36.81], [2.64, 5.31, 36.33], [5.32, 5.31, 34.08], [5.32, 2.59, 33.57], [1.3, 3.95, 31.76], [1.3, 1.23, 31.25], [3.99, 1.25, 28.99], [1.3, 1.25, 28.58], [0.12, 5.34, 26.87], [2.8, 5.27, 25.89], [1.29, 3.95, 39.0], [3.97, 3.95, 38.72], [2.64, 2.59, 36.81], [5.32, 2.59, 36.33], [2.64, 2.59, 34.08], [2.64, 5.31, 33.57], [3.98, 1.23, 31.76], [3.99, 3.95, 31.25], [1.3, 3.97, 29.02], [3.97, 3.99, 28.49], [2.59, 2.56, 26.87], [5.25, 2.53, 25.88]], "relaxed_positions_A": [[2.77, 0.26, 7.29], [5.28, 2.98, 7.29], [3.03, 2.59, 7.08], [5.02, 5.31, 7.08], [1.1, 1.6, 8.7], [1.59, 4.32, 8.7], [0.0, 0.05, 8.93], [2.68, 2.78, 8.93], [4.27, 3.81, 9.24], [3.78, 1.09, 9.24], [2.71, 5.23, 10.92], [5.34, 2.51, 10.92], [2.29, 2.82, 10.89], [0.4, 0.1, 10.89], [3.8, 1.14, 12.47], [4.24, 3.86, 12.47], [2.68, 2.72, 12.78], [0.0, 0.0, 12.78], [1.56, 4.3, 13.08], [1.12, 1.58, 13.08], [2.64, 0.22, 14.68], [0.04, 2.95, 14.68], [3.09, 2.62, 14.68], [4.95, 5.34, 14.68], [1.12, 1.58, 16.28], [1.56, 4.3, 16.28], [0.0, 0.0, 16.59], [2.68, 2.72, 16.59], [4.24, 3.86, 16.89], [3.8, 1.14, 16.89], [2.73, 5.22, 18.49], [5.32, 2.5, 18.49], [2.27, 2.82, 18.49], [0.41, 0.1, 18.49], [3.79, 1.12, 20.15], [4.25, 3.85, 20.14], [2.65, 2.72, 20.38], [0.02, 5.44, 20.38], [1.58, 4.32, 20.68], [1.1, 1.6, 20.66], [2.69, 0.2, 22.24], [5.33, 2.91, 22.22], [2.97, 2.63, 22.33], [5.07, 5.36, 22.33], [0.97, 1.76, 24.1], [1.73, 4.48, 24.18], [0.0, 0.0, 24.23], [2.68, 2.73, 24.23], [4.39, 3.74, 24.37], [3.7, 1.05, 24.44], [3.99, 1.27, 39.07], [1.31, 1.27, 38.79], [5.34, 5.36, 36.89], [2.66, 5.35, 36.4], [5.34, 5.35, 34.15], [5.34, 2.63, 33.64], [1.32, 4.0, 31.84], [1.32, 1.27, 31.32], [4.0, 1.28, 29.06], [1.32, 1.28, 28.61], [0.05, 5.36, 26.9], [2.73, 5.34, 25.95], [1.31, 3.99, 39.07], [3.99, 3.99, 38.79], [2.65, 2.63, 36.89], [5.34, 2.63, 36.4], [2.66, 2.63, 34.15], [2.66, 5.35, 33.64], [4.0, 1.28, 31.84], [4.0, 4.0, 31.32], [1.32, 3.99, 29.08], [3.99, 4.0, 28.57], [2.62, 2.63, 26.89], [5.3, 2.58, 25.88]], "largest_force_eV_per_A": 0.066}, "notes_on_the_results": {"warnings": ["The Fermi level has reached r²SCAN's own conduction band, whose carriers hold it back, so the barriers are less sure. The edges are read just behind the relaxed atoms."]}, "run_times": ["structure search with the learned potential PET-MAD and D3 (74 atoms): 183 s on 16 vCPUs (AMD EPYC).", "r²SCAN+rVV10 potentials and edges of a bulk crystal in our DFT code (20 atoms): 10 s on 16 vCPUs (AMD EPYC).", "HSE06 band edges of a bulk crystal in our DFT code (20 atoms): 12 s on 60 vCPUs (AMD EPYC).", "r²SCAN+rVV10 relaxation of a slab in our DFT code, 5 runs (24 to 74 atoms): 38 to 301 s each on 16 vCPUs (AMD EPYC, Intel Xeon).", "r²SCAN+rVV10 single point of a slab in our DFT code, 5 runs (24 to 74 atoms): 33 to 279 s each on 16 vCPUs (Intel Xeon)."]}